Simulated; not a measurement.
{"series": "On the (111) face of a bixbyite oxide, a metal atom takes 3 Cl and then 1 py", "what_changes": "the compound", "about": "These values are gathered from the members' own records, and the series may have further members that aren't given here. A pair of members is compared in the methods that have both. The methods disagree on it if two put it in opposite orders, each by more than any stated margin, and it's otherwise too close to tell if one is within that margin. Signs are counted likewise. A percentage is null where the mean size is within the margin. Agreement between methods doesn't show that they're right.", "quantities": [{"quantity": "the energy to take up the last ligand, in eV", "methods_and_checks": ["A model of a step in thermal atomic layer etching. Materials and reagents are varied systematically, so this pair needn't be a known or workable etch. Each value is the energy of its equation's right side less the left, so a large positive one is a very unfavourable step. What isn't in square brackets is a gas. Each gas is the one written molecule, though some would condense or form dimers, as those of Al and Ga do strongly. Plane-wave PAW DFT, with no zero-point terms. Learned potentials proposed the structures, r²SCAN+rVV10 converged them, and any other method is a single point on those. RPBE has no dispersion term, so can put a state that dispersion binds, as it does a large adsorbed molecule, far too high. This sort of step hasn't been checked against measurements on surfaces. With two or more ligands on the atom, one search alone can miss a far lower form. "], "members": [{"member": "In₂O₃", "note": "[In with 3 Cl, 3 H] + pyridine → [In with 3 Cl and 1 py, 3 H]. With 3 Cl, 3 of the surface's own O have changed site. That state's energy includes this, on which the methods can differ much. With 3 Cl, a ligand is mainly bonded to a neighbouring In atom. With 3 Cl and 1 py, 1 Cl lies under the surface, and no way there was calculated. So that state's energy isn't that of binding on top. With 3 Cl and 1 py, 2 of the surface's own O have changed site. That state's energy includes this, on which the methods can differ much. py is pyridine. By a learned potential, the surface with 3 Cl on its In atom and 3 H on its O atoms is metastable by about 1.0 eV.", "r²SCAN+rVV10": -1.11, "HSE06-D3(BJ)": -1.15, "rev-vdW-DF2": -1.08, "RPBE": -0.54, "ωB97M-V": -1.24}, {"member": "Y₂O₃", "note": "[Y with 3 Cl, 3 H] + pyridine → [Y with 3 Cl and 1 py, 3 H]. With 3 Cl, 3 of the surface's own O have changed site. That state's energy includes this, on which the methods can differ much. With 3 Cl and 1 py, 1 Cl lies under the surface, and no way there was calculated. So that state's energy isn't that of binding on top. With 3 Cl and 1 py, 2 of the surface's own O have changed site. That state's energy includes this, on which the methods can differ much. py is pyridine. By a learned potential, the surface with 3 Cl and 1 py on its Y atom and 3 H on its O atoms is metastable by about 0.9 eV.", "r²SCAN+rVV10": -0.41, "HSE06-D3(BJ)": -0.42, "rev-vdW-DF2": -0.44, "RPBE": -0.12, "ωB97M-V": -0.57}], "agreement": {"margin": 0.03, "all methods but RPBE": {"on_each_member's_sign": {"agree": 2, "disagree": 0}, "on_each_pair's_order": {"agree": 1, "disagree": 0}}, "all methods": {"on_each_member's_sign": {"agree": 2, "disagree": 0}, "on_each_pair's_order": {"agree": 1, "disagree": 0}}, "HSE06-D3(BJ) against r²SCAN+rVV10": {"on_each_member's_sign": {"agree": 2, "disagree": 0}, "on_each_pair's_order": {"agree": 1, "disagree": 0}, "mean_difference": -0.025, "mean_absolute_difference_as_percent_of_the_mean_size": 3.3, "mean_absolute_difference_in_changes_between_members_as_percent_of_their_mean_size": 4.3}, "rev-vdW-DF2 against r²SCAN+rVV10": {"on_each_member's_sign": {"agree": 2, "disagree": 0}, "on_each_pair's_order": {"agree": 1, "disagree": 0}, "mean_difference": 0.0, "mean_absolute_difference_as_percent_of_the_mean_size": 3.9, "mean_absolute_difference_in_changes_between_members_as_percent_of_their_mean_size": 8.6}, "ωB97M-V against r²SCAN+rVV10": {"on_each_member's_sign": {"agree": 2, "disagree": 0}, "on_each_pair's_order": {"agree": 1, "disagree": 0}, "mean_difference": -0.145, "mean_absolute_difference_as_percent_of_the_mean_size": 19.1, "mean_absolute_difference_in_changes_between_members_as_percent_of_their_mean_size": 4.3}, "RPBE against r²SCAN+rVV10": {"on_each_member's_sign": {"agree": 2, "disagree": 0}, "on_each_pair's_order": {"agree": 1, "disagree": 0}, "mean_difference": 0.43, "mean_absolute_difference_as_percent_of_the_mean_size": 56.6, "mean_absolute_difference_in_changes_between_members_as_percent_of_their_mean_size": 40.0}}}, {"quantity": "the energy for the atom to leave with its ligands, in eV", "methods_and_checks": ["A model of a step in thermal atomic layer etching. Materials and reagents are varied systematically, so this pair needn't be a known or workable etch. Each value is the energy of its equation's right side less the left, so a large positive one is a very unfavourable step. What isn't in square brackets is a gas. Each gas is the one written molecule, though some would condense or form dimers, as those of Al and Ga do strongly. Plane-wave PAW DFT, with no zero-point terms. Learned potentials proposed the structures, r²SCAN+rVV10 converged them, and any other method is a single point on those. RPBE has no dispersion term, so can put a state that dispersion binds, as it does a large adsorbed molecule, far too high. This sort of step hasn't been checked against measurements on surfaces. With two or more ligands on the atom, one search alone can miss a far lower form. "], "members": [{"member": "In₂O₃", "note": "[In with 3 Cl and 1 py, 3 H] → [vacancy, 3 H] + InCl₃(py). With 3 Cl and 1 py, 1 Cl lies under the surface, and no way there was calculated. So that state's energy isn't that of binding on top. With 3 Cl and 1 py, 2 of the surface's own O have changed site. That state's energy includes this, on which the methods can differ much. By a learned potential, the surface with 3 Cl and 1 py on its In atom and 3 H on its O atoms is metastable by about 0.5 eV.", "r²SCAN+rVV10": 3.57, "HSE06-D3(BJ)": 3.46, "rev-vdW-DF2": 2.8, "RPBE": 0.69, "ωB97M-V": 3.73}, {"member": "Y₂O₃", "note": "[Y with 3 Cl and 1 py, 3 H] → [vacancy, 3 H] + YCl₃(py). With 3 Cl and 1 py, 1 Cl lies under the surface, and no way there was calculated. So that state's energy isn't that of binding on top. With 3 Cl and 1 py, 2 of the surface's own O have changed site. That state's energy includes this, on which the methods can differ much. By a learned potential, the surface with 3 Cl and 1 py on its Y atom and 3 H on its O atoms is metastable by about 0.9 eV.", "r²SCAN+rVV10": 6.59, "HSE06-D3(BJ)": 6.71, "rev-vdW-DF2": 5.91, "RPBE": 3.75, "ωB97M-V": 7.0}], "agreement": {"margin": 0.03, "all methods but RPBE": {"on_each_member's_sign": {"agree": 2, "disagree": 0}, "on_each_pair's_order": {"agree": 1, "disagree": 0}}, "all methods": {"on_each_member's_sign": {"agree": 2, "disagree": 0}, "on_each_pair's_order": {"agree": 1, "disagree": 0}}, "HSE06-D3(BJ) against r²SCAN+rVV10": {"on_each_member's_sign": {"agree": 2, "disagree": 0}, "on_each_pair's_order": {"agree": 1, "disagree": 0}, "mean_difference": 0.005, "mean_absolute_difference_as_percent_of_the_mean_size": 2.3, "mean_absolute_difference_in_changes_between_members_as_percent_of_their_mean_size": 7.6}, "rev-vdW-DF2 against r²SCAN+rVV10": {"on_each_member's_sign": {"agree": 2, "disagree": 0}, "on_each_pair's_order": {"agree": 1, "disagree": 0}, "mean_difference": -0.725, "mean_absolute_difference_as_percent_of_the_mean_size": 14.3, "mean_absolute_difference_in_changes_between_members_as_percent_of_their_mean_size": 3.0}, "ωB97M-V against r²SCAN+rVV10": {"on_each_member's_sign": {"agree": 2, "disagree": 0}, "on_each_pair's_order": {"agree": 1, "disagree": 0}, "mean_difference": 0.285, "mean_absolute_difference_as_percent_of_the_mean_size": 5.6, "mean_absolute_difference_in_changes_between_members_as_percent_of_their_mean_size": 8.3}, "RPBE against r²SCAN+rVV10": {"on_each_member's_sign": {"agree": 2, "disagree": 0}, "on_each_pair's_order": {"agree": 1, "disagree": 0}, "mean_difference": -2.86, "mean_absolute_difference_as_percent_of_the_mean_size": 56.3, "mean_absolute_difference_in_changes_between_members_as_percent_of_their_mean_size": 1.3}}}, {"quantity": "the energy of the whole removal from this site, in eV", "methods_and_checks": ["A model of a step in thermal atomic layer etching. Materials and reagents are varied systematically, so this pair needn't be a known or workable etch. Each value is the energy of its equation's right side less the left, so a large positive one is a very unfavourable step. What isn't in square brackets is a gas. Each gas is the one written molecule, though some would condense or form dimers, as those of Al and Ga do strongly. Plane-wave PAW DFT, with no zero-point terms. Learned potentials proposed the structures, r²SCAN+rVV10 converged them, and any other method is a single point on those. RPBE has no dispersion term, so can put a state that dispersion binds, as it does a large adsorbed molecule, far too high. This sort of step hasn't been checked against measurements on surfaces. With two or more ligands on the atom, one search alone can miss a far lower form. "], "members": [{"member": "In₂O₃", "note": "[surface] + 3 HCl + pyridine → [vacancy, 3 H] + InCl₃(py).", "r²SCAN+rVV10": -2.79, "HSE06-D3(BJ)": -2.88, "rev-vdW-DF2": -2.59, "RPBE": -2.51, "ωB97M-V": -2.79}, {"member": "Y₂O₃", "note": "[surface] + 3 HCl + pyridine → [vacancy, 3 H] + YCl₃(py).", "r²SCAN+rVV10": -1.86, "HSE06-D3(BJ)": -1.84, "rev-vdW-DF2": -1.68, "RPBE": -1.95, "ωB97M-V": -1.73}], "agreement": {"margin": 0.03, "all methods but RPBE": {"on_each_member's_sign": {"agree": 2, "disagree": 0}, "on_each_pair's_order": {"agree": 1, "disagree": 0}}, "all methods": {"on_each_member's_sign": {"agree": 2, "disagree": 0}, "on_each_pair's_order": {"agree": 1, "disagree": 0}}, "HSE06-D3(BJ) against r²SCAN+rVV10": {"on_each_member's_sign": {"agree": 2, "disagree": 0}, "on_each_pair's_order": {"agree": 1, "disagree": 0}, "mean_difference": -0.035, "mean_absolute_difference_as_percent_of_the_mean_size": 2.4, "mean_absolute_difference_in_changes_between_members_as_percent_of_their_mean_size": 11.8}, "rev-vdW-DF2 against r²SCAN+rVV10": {"on_each_member's_sign": {"agree": 2, "disagree": 0}, "on_each_pair's_order": {"agree": 1, "disagree": 0}, "mean_difference": 0.19, "mean_absolute_difference_as_percent_of_the_mean_size": 8.2, "mean_absolute_difference_in_changes_between_members_as_percent_of_their_mean_size": 2.2}, "ωB97M-V against r²SCAN+rVV10": {"on_each_member's_sign": {"agree": 2, "disagree": 0}, "on_each_pair's_order": {"agree": 1, "disagree": 0}, "mean_difference": 0.065, "mean_absolute_difference_as_percent_of_the_mean_size": 2.8, "mean_absolute_difference_in_changes_between_members_as_percent_of_their_mean_size": 14.0}, "RPBE against r²SCAN+rVV10": {"on_each_member's_sign": {"agree": 2, "disagree": 0}, "on_each_pair's_order": {"agree": 1, "disagree": 0}, "mean_difference": 0.095, "mean_absolute_difference_as_percent_of_the_mean_size": 8.0, "mean_absolute_difference_in_changes_between_members_as_percent_of_their_mean_size": 39.8}}}, {"quantity": "the energy of the whole removal from the bulk crystal, in eV", "methods_and_checks": ["A model of a step in thermal atomic layer etching. Materials and reagents are varied systematically, so this pair needn't be a known or workable etch. Each value is the energy of its equation's right side less the left, so a large positive one is a very unfavourable step. What isn't in square brackets is a gas. Each gas is the one written molecule, though some would condense or form dimers, as those of Al and Ga do strongly. Plane-wave PAW DFT, with no zero-point terms. Learned potentials proposed the structures, r²SCAN+rVV10 converged them, and any other method is a single point on those. RPBE has no dispersion term, so can put a state that dispersion binds, as it does a large adsorbed molecule, far too high. This sort of step hasn't been checked against measurements on surfaces. With two or more ligands on the atom, one search alone can miss a far lower form. "], "members": [{"member": "In₂O₃", "note": "[In's share of the crystal] + 3 HCl + pyridine → InCl₃(py) + 1.5 H₂O.", "r²SCAN+rVV10": -1.55, "HSE06-D3(BJ)": -1.74, "rev-vdW-DF2": -1.67, "RPBE": -2.2, "ωB97M-V": -1.61}, {"member": "Y₂O₃", "note": "[Y's share of the crystal] + 3 HCl + pyridine → YCl₃(py) + 1.5 H₂O.", "r²SCAN+rVV10": -0.45, "HSE06-D3(BJ)": -0.43, "rev-vdW-DF2": -0.44, "RPBE": -1.07, "ωB97M-V": -0.35}], "agreement": {"margin": 0.03, "all methods but RPBE": {"on_each_member's_sign": {"agree": 2, "disagree": 0}, "on_each_pair's_order": {"agree": 1, "disagree": 0}}, "all methods": {"on_each_member's_sign": {"agree": 2, "disagree": 0}, "on_each_pair's_order": {"agree": 1, "disagree": 0}}, "HSE06-D3(BJ) against r²SCAN+rVV10": {"on_each_member's_sign": {"agree": 2, "disagree": 0}, "on_each_pair's_order": {"agree": 1, "disagree": 0}, "mean_difference": -0.085, "mean_absolute_difference_as_percent_of_the_mean_size": 10.5, "mean_absolute_difference_in_changes_between_members_as_percent_of_their_mean_size": 19.1}, "rev-vdW-DF2 against r²SCAN+rVV10": {"on_each_member's_sign": {"agree": 2, "disagree": 0}, "on_each_pair's_order": {"agree": 1, "disagree": 0}, "mean_difference": -0.055, "mean_absolute_difference_as_percent_of_the_mean_size": 6.5, "mean_absolute_difference_in_changes_between_members_as_percent_of_their_mean_size": 11.8}, "ωB97M-V against r²SCAN+rVV10": {"on_each_member's_sign": {"agree": 2, "disagree": 0}, "on_each_pair's_order": {"agree": 1, "disagree": 0}, "mean_difference": 0.02, "mean_absolute_difference_as_percent_of_the_mean_size": 8.0, "mean_absolute_difference_in_changes_between_members_as_percent_of_their_mean_size": 14.5}, "RPBE against r²SCAN+rVV10": {"on_each_member's_sign": {"agree": 2, "disagree": 0}, "on_each_pair's_order": {"agree": 1, "disagree": 0}, "mean_difference": -0.635, "mean_absolute_difference_as_percent_of_the_mean_size": 63.5, "mean_absolute_difference_in_changes_between_members_as_percent_of_their_mean_size": 2.7}}}]}